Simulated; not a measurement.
{"material": "P6₃/mmc Mo₂GaC(0001) on Fm-3m K₂SiF₆(110)", "family": "metals on semiconductors and insulators", "design": {"substrate": "K2SiF6", "film": "Mo2GaC", "fit": 1}, "method": "One abrupt interface between two stoichiometric slabs in vacuum, at 0 K, with the film strained to the substrate. Indices are on the axes of each space group's standard setting. Each crystal was relaxed beforehand in r²SCAN+rVV10 in VASP. The learned potential PET-MAD ranked its faces and endings, and with D3 chose the arrangement, and but for magnetic metals and some other magnets set the film's thinning and inner displacements and each slab's far face, which DFT holds as they are. r²SCAN+rVV10 in our DFT code (PAW, 480 eV, dipole correction) relaxed up to 6 Å on each side of the interface, and the same atoms of each slab alone, for up to three pairs of endings. The values are those of the pair with the highest work of separation less the cost of its two cuts, which is the potential's less what the bare slabs gain in DFT. Band edges are those of the unstrained bulk crystals in HSE06, plus any spin–orbit shift from r²SCAN in VASP, lined up by the atoms' potentials in each slab's middle, and followed to the interface along any field there.", "check_against_measurements": {"summary": "The barriers were compared with published measurements on 249 pairs, whatever face was measured and with a pair's two barriers related by its measured gap, and were 0.45 eV off for electrons and 0.53 for holes (root mean square), with the largest misses on wide gaps. Their differences between two substrates under one metal beat predicting none, though for electrons only narrowly without the gaps of over 5 eV, but those between two metals on one substrate didn't: they were 0.44 eV off against 0.38, though 70% of those measured at 0.2 eV or more had the right sign. The works were compared with those of 62 pairs, mostly from liquid drops on ceramics or glass and then raised by 28% (the median by which the solid metals' calculated surface energies exceed their liquids' measured surface tensions), and were 0.76 J/m² too high on average, most of all on nitrides, SiC and diamond, and their differences were worse than predicting none (1.04 against 0.54 J/m²). The dipole is unchecked. Where two metals' barriers were calculated to differ by 0.65 eV or more, the measured difference was typically a third of that, so a ranking of metals is the calculation's, and may not hold in real contacts. The 25 electron barriers that were calculated at 0.6 eV or less, with 1.5 eV or more for holes, were 0.5 eV too low on average. About a fifth of the library was added after this comparison: most of its magnets, ordered alloys and semimetals, every crystal of over 24 atoms, and those with Pr, Nd or a noble gas. Eleven electron barriers with those metals, seven of them Cr's, were then 0.77 eV off, or 0.43 without Cr on BN, which was 2.2 eV too low. Three more were stopped unfinished.", "properties": {"electron barrier": {"bar": "missed, with an error in a change of substrate of 0.63 eV, against a bar of 0.40 and 1.31 for predicting no change", "least_change_taken_as_resolved": "0.65 eV"}, "hole barrier": {"bar": "missed, with an error in a change of substrate of 0.80 eV, against a bar of 0.40 and 1.71 for predicting no change", "least_change_taken_as_resolved": "0.8 eV"}}, "failed": {"a barrier's change between two metals on one substrate": "an error of 0.44 eV, against a bar of 0.40 and 0.38 for predicting no change", "work of separation": "an error in a change of 1.04 J/m², against a bar of 0.45 and 0.54 for predicting no change"}}, "known_limit": "Against measurements of liquid metals on crystals with a gap, this method's works of separation did worse than predicting no change. They are those of ideal, clean faces, and can be many times the measured ones, above all on diamond, SiC and nitrides. Our DFT code often warns that a k-mesh, which is shifted off Γ, lacks the crystal's symmetry. For 107 bulk crystals with that warning, the HSE06 gaps were within 0.1 eV of VASP's. Its effect on the slabs is untested.", "warnings": ["Nothing tests how far the two crystals would react in time, or whether this interface could be grown. Other faces, endings or oxygen contents can give very different values."], "caution": "Some of these results are doubtful; see the notes after them.", "substrate": {"formula": "K2SiF6", "space_group": "Fm-3m", "lattice_lengths_A": [7.905, 7.905, 7.905], "face": "(110)", "cells_in_the_ending": 1, "outer_planes_before_relaxing": "F₂, K₂SiF₂ at 1.2 Å, F₂ at 2.4 Å, F₂ at 2.8 Å", "on_the_relaxed_bare_face": "each element's outermost atom lies at a depth of 0.0 Å for F, 1.1 Å for Si and 1.2 Å for K", "hse06_gap_eV": 10.2, "r2scan_rvv10_gap_without_spin_orbit_coupling_eV": 8.76, "spin_orbit_coupling_included": false, "bare_ionisation_energy_eV": 10.39, "bare_electron_affinity_eV": 0.18}, "film": {"formula": "Mo2GaC", "space_group": "P6_3/mmc", "lattice_lengths_A": [3.046, 3.046, 13.104], "face": "(0001)", "cells_in_the_ending": 1, "outer_planes_before_relaxing": "Mo, C at 1.2 Å, Mo at 2.3 Å", "on_the_relaxed_bare_face": "each element's outermost atom lies at a depth of 0.0 Å for Mo, 1.1 Å for C and 4.4 Å for Ga", "note": "The lattice lengths are the unstrained crystal's, and the bare levels the strained film's.", "bare_work_function_eV": 4.75}, "fit": "11 cells of Mo₂GaC(0001) on 2 of K₂SiF₆(110), with [5-4-10] along [001], in 88.4 Å² and 214 atoms; the film is strained by +3.2% and −3.2% in the plane and +0.1% along its normal", "values": {"electron_barrier_eV": 2.7, "hole_barrier_eV": 7.5, "work_of_separation_J_per_m2": 0.57, "shortest_distance_across_A": 2.22, "interface_dipole_eV": 1.86}, "standard_errors": {}, "definitions": {"electron_barrier_eV": "The substrate's conduction edge less the Fermi level.", "hole_barrier_eV": "The Fermi level less the substrate's valence edge.", "work_of_separation_J_per_m2": "The energy to part the interface into two relaxed slabs, with the film still strained.", "shortest_distance_across_A": "The shortest distance between an atom of the substrate and one of the film.", "interface_dipole_eV": "How far joining raises the film's levels against the substrate's, from where a common vacuum level puts them."}, "search": ["the learned potential PET-MAD, with D3's dispersion, relaxed 32 placings of 2 pairs of endings, and has a work of separation of 0.83 J/m² for this one", "K₂SiF₆ ends, before relaxing and in one cell of its face, in F₂, K₂SiF₂ at 1.2 Å, F₂ at 2.4 Å, F₂ at 2.8 Å", "Mo₂GaC ends, before relaxing and in one cell of its face, in Mo, C at 1.2 Å, Mo at 2.3 Å"], "other_endings": ["in the same DFT with Mo₂GaC ending in Ga, Mo at 2.1 Å, which ranks 0.17 J/m² behind: electron barrier 3.44 eV, hole barrier 6.76 eV, dipole +1.13 eV and work of separation 0.39 J/m², with a bare work function of 4.75 eV for Mo₂GaC and Ga–F nearest across (its joined cell's furthest atom, of Ga, moved 0.36 Å)"], "bonding": "shortest distance across 2.22 Å (Mo–F, the film's atom first); contacts within 1.17 times their covalent radii and 0.7 Å of both atoms' shortest: Mo–F 4.5 per nm² at 2.22–2.37 Å, Mo–K 5.7 per nm² at 3.49–4.14 Å", "structure": {"cell_A": [[0.0, 7.905, 0.0], [-11.179, 0.0, 0.0], [0.0, 0.0, 46.08]], "symbols": "F F K K Si F F F F F F K K Si F F F F F F K K Si F F F F F F K K Si F F F F F F K K Si F F F F F F K K Si F F F F F F K K Si F F F F F F K K Si F F F F F F K K Si F F F F F F K K Si F F F F F F K K Si F F F F F F K K Si F F F F F F K K Si F F F F F F K K Si F F F F Ga Mo C Mo Ga Mo C Mo Ga Mo C Mo Ga Mo C Mo Ga Mo C Mo Ga Mo C Mo Ga Mo C Mo Ga Mo C Mo Ga Mo C Mo Ga Mo C Mo Ga Mo C Mo Ga Mo C Mo Ga Mo C Mo Ga Mo C Mo Ga Mo C Mo Ga Mo C Mo Ga Mo C Mo Ga Mo C Mo Ga Mo C Mo Ga Mo C Mo Ga Mo C Mo Ga Mo C Mo", "substrate_atoms": 126, "positions_from_the_learned_potential_A": [[-1.23, 0.01, 6.76], [-4.37, 0.01, 6.76], [-2.8, 1.87, 7.97], [-2.8, 6.04, 7.96], [-0.0, 0.0, 7.9], [-5.59, 6.21, 7.95], [-5.59, 1.7, 7.95], [-4.4, 0.0, 9.14], [-1.19, 0.0, 9.14], [-3.99, 3.95, 9.49], [-1.61, 3.95, 9.49], [-0.0, 5.96, 10.74], [-5.59, 1.95, 10.74], [-2.8, 3.95, 10.71], [-2.8, 2.26, 10.7], [-2.8, 5.65, 10.71], [-1.6, 3.95, 11.9], [-4.0, 3.95, 11.9], [-1.2, 0.0, 12.38], [-4.39, 0.0, 12.38], [-2.79, 1.98, 13.58], [-2.79, 5.93, 13.58], [-5.59, 0.0, 13.58], [-0.0, 6.21, 13.58], [-0.0, 1.7, 13.58], [-4.39, 0.0, 14.78], [-1.2, 0.0, 14.78], [-4.0, 3.95, 15.17], [-1.59, 3.95, 15.17], [-5.59, 5.93, 16.37], [-0.0, 1.98, 16.37], [-2.79, 3.95, 16.37], [-2.79, 2.25, 16.37], [-2.79, 5.65, 16.37], [-1.59, 3.95, 17.58], [-4.0, 3.95, 17.58], [-1.2, 0.0, 17.97], [-4.39, 0.0, 17.97], [-2.79, 1.98, 19.17], [-2.79, 5.93, 19.17], [-5.59, 0.0, 19.17], [-5.59, 6.21, 19.17], [-5.59, 1.7, 19.17], [-4.39, 0.0, 20.37], [-1.2, 0.0, 20.37], [-4.0, 3.99, 20.85], [-1.59, 3.91, 20.86], [-5.57, 5.96, 21.95], [-5.57, 2.0, 21.86], [-2.79, 3.95, 22.03], [-2.85, 2.26, 22.07], [-2.74, 5.64, 22.07], [-1.59, 3.9, 23.26], [-4.01, 3.99, 23.25], [-1.39, 0.43, 24.06], [-4.2, 7.49, 24.07], [-2.88, 2.28, 24.95], [-2.73, 5.62, 24.94], [-5.41, 7.84, 25.15], [-5.12, 6.39, 26.02], [-5.64, 1.44, 24.44], [-4.27, 0.67, 26.21], [-1.34, 7.23, 26.19], [-6.82, 0.01, 6.76], [-9.96, 0.01, 6.76], [-8.39, 1.87, 7.97], [-8.39, 6.04, 7.96], [-5.59, 0.0, 7.9], [-0.0, 6.21, 7.95], [-0.01, 1.7, 7.95], [-9.99, 0.0, 9.14], [-6.78, 0.0, 9.14], [-9.58, 3.95, 9.49], [-7.2, 3.95, 9.49], [-5.59, 5.96, 10.74], [-0.0, 1.95, 10.74], [-8.39, 3.95, 10.71], [-8.39, 2.26, 10.7], [-8.39, 5.65, 10.71], [-7.19, 3.95, 11.9], [-9.59, 3.95, 11.9], [-6.79, 0.0, 12.38], [-9.98, 0.0, 12.38], [-8.38, 1.98, 13.58], [-8.38, 5.93, 13.58], [0.0, 0.0, 13.58], [-5.59, 6.21, 13.58], [-5.59, 1.7, 13.58], [-9.98, 0.0, 14.78], [-6.79, 0.0, 14.78], [-9.59, 3.95, 15.17], [-7.18, 3.95, 15.17], [0.0, 5.93, 16.37], [-5.59, 1.98, 16.37], [-8.38, 3.95, 16.37], [-8.38, 2.25, 16.37], [-8.38, 5.65, 16.37], [-7.18, 3.95, 17.58], [-9.59, 3.95, 17.58], [-6.79, 0.0, 17.97], [-9.98, 0.0, 17.97], [-8.38, 1.98, 19.17], [-8.38, 5.93, 19.17], [0.0, 0.0, 19.17], [0.0, 6.21, 19.17], [0.0, 1.7, 19.17], [-9.98, 0.0, 20.37], [-6.79, 0.0, 20.37], [-9.58, 3.89, 20.95], [-7.18, 4.02, 20.95], [-0.01, 5.89, 21.86], [-0.02, 1.94, 21.95], [-8.38, 3.95, 22.14], [-8.29, 2.26, 22.17], [-8.48, 5.65, 22.16], [-7.18, 4.03, 23.36], [-9.58, 3.88, 23.36], [-6.55, 7.12, 24.15], [-10.22, 0.8, 24.17], [-8.15, 2.13, 24.99], [-8.61, 5.79, 24.97], [-0.19, 0.07, 25.15], [-11.13, 6.47, 24.42], [-0.47, 1.51, 26.03], [-10.1, 7.59, 26.23], [-6.69, 0.29, 26.24], [-0.44, 0.13, 39.32], [-1.8, 6.84, 37.23], [-0.1, 6.38, 36.07], [-0.42, 0.17, 34.88], [-1.78, 6.91, 32.78], [-0.43, 0.19, 30.65], [-0.08, 6.37, 29.5], [-1.72, 6.88, 28.35], [-2.47, 2.29, 39.32], [-3.83, 1.09, 37.23], [-2.13, 0.63, 36.07], [-2.46, 2.33, 34.88], [-3.81, 1.16, 32.78], [-2.46, 2.33, 30.65], [-2.12, 0.68, 29.39], [-3.87, 1.1, 28.35], [-1.45, 5.16, 39.32], [-2.81, 3.96, 37.23], [-1.11, 3.5, 36.07], [-1.44, 5.2, 34.88], [-2.79, 4.03, 32.78], [-1.47, 5.2, 30.67], [-1.11, 3.53, 29.41], [-2.81, 3.99, 28.35], [-5.52, 1.57, 39.32], [-6.88, 0.37, 37.23], [-5.18, 7.82, 36.07], [-5.5, 1.61, 34.88], [-6.86, 0.44, 32.78], [-5.48, 1.6, 30.68], [-5.17, 7.8, 29.46], [-6.88, 0.41, 28.4], [-4.5, 4.44, 39.32], [-5.86, 3.24, 37.23], [-4.16, 2.78, 36.07], [-4.49, 4.48, 34.88], [-5.84, 3.31, 32.78], [-4.47, 4.49, 30.67], [-4.16, 2.82, 29.42], [-5.91, 3.26, 28.39], [-3.49, 7.32, 39.32], [-4.85, 6.12, 37.23], [-3.14, 5.66, 36.07], [-3.47, 7.36, 34.88], [-4.83, 6.19, 32.78], [-3.45, 7.36, 30.64], [-3.13, 5.69, 29.39], [-4.87, 6.13, 28.32], [-8.57, 0.85, 39.32], [-9.93, 7.56, 37.23], [-8.23, 7.1, 36.07], [-8.55, 0.89, 34.88], [-9.91, 7.62, 32.78], [-8.56, 0.87, 30.71], [-8.2, 7.1, 29.49], [-9.9, 7.56, 28.4], [-7.55, 3.72, 39.32], [-8.91, 2.53, 37.23], [-7.21, 2.07, 36.07], [-7.54, 3.76, 34.88], [-8.89, 2.59, 32.78], [-7.52, 3.77, 30.74], [-7.21, 2.07, 29.54], [-8.88, 2.59, 28.43], [-6.54, 6.6, 39.32], [-7.89, 5.4, 37.23], [-6.19, 4.94, 36.07], [-6.52, 6.64, 34.88], [-7.88, 5.47, 32.78], [-6.5, 6.63, 30.68], [-6.16, 4.96, 29.47], [-7.91, 5.37, 28.44], [-10.6, 3.0, 39.32], [-0.78, 1.81, 37.23], [-10.26, 1.35, 36.07], [-10.59, 3.04, 34.88], [-0.76, 1.88, 32.78], [-10.63, 3.03, 30.7], [-10.23, 1.38, 29.46], [-0.73, 1.84, 28.32], [-9.58, 5.88, 39.32], [-10.94, 4.68, 37.23], [-9.24, 4.22, 36.07], [-9.57, 5.92, 34.88], [-10.92, 4.75, 32.78], [-9.57, 5.94, 30.73], [-9.25, 4.23, 29.59], [-10.88, 4.69, 28.39]], "relaxed_positions_A": [[-1.23, 0.01, 6.76], [-4.37, 0.01, 6.76], [-2.8, 1.87, 7.97], [-2.8, 6.04, 7.96], [-0.0, 0.0, 7.9], [-5.59, 6.21, 7.95], [-5.59, 1.7, 7.95], [-4.4, 0.0, 9.14], [-1.19, 0.0, 9.14], [-3.99, 3.95, 9.49], [-1.61, 3.95, 9.49], [-0.0, 5.96, 10.74], [-5.59, 1.95, 10.74], [-2.8, 3.95, 10.71], [-2.8, 2.26, 10.7], [-2.8, 5.65, 10.71], [-1.6, 3.95, 11.9], [-4.0, 3.95, 11.9], [-1.2, 0.0, 12.38], [-4.39, 0.0, 12.38], [-2.79, 1.98, 13.58], [-2.79, 5.93, 13.58], [-5.59, 0.0, 13.58], [0.0, 6.21, 13.58], [0.0, 1.7, 13.58], [-4.39, 0.0, 14.78], [-1.2, 0.0, 14.78], [-4.0, 3.95, 15.17], [-1.59, 3.95, 15.17], [-5.59, 5.93, 16.37], [0.0, 1.98, 16.37], [-2.79, 3.95, 16.37], [-2.79, 2.25, 16.37], [-2.79, 5.65, 16.37], [-1.59, 3.95, 17.58], [-4.0, 3.95, 17.58], [-1.2, 0.0, 17.97], [-4.39, 0.0, 17.97], [-2.79, 1.98, 19.17], [-2.79, 5.93, 19.17], [-5.59, 0.0, 19.17], [-5.59, 6.21, 19.17], [-5.59, 1.7, 19.17], [-4.39, 0.0, 20.37], [-1.2, 0.0, 20.37], [-3.99, 3.95, 20.77], [-1.59, 3.93, 20.75], [-5.57, 5.93, 22.0], [-5.57, 2.02, 21.9], [-2.78, 3.94, 21.96], [-2.79, 2.25, 21.96], [-2.78, 5.63, 21.96], [-1.57, 3.93, 23.15], [-3.97, 3.95, 23.17], [-1.2, -0.1, 23.54], [-4.22, 7.72, 24.01], [-2.62, 2.05, 24.79], [-2.75, 5.67, 24.94], [-5.48, 8.01, 25.09], [-5.13, 6.58, 25.95], [-5.83, 1.57, 24.36], [-4.4, 0.92, 26.13], [-1.36, 7.64, 25.92], [-6.82, 0.01, 6.76], [-9.96, 0.01, 6.76], [-8.39, 1.87, 7.97], [-8.39, 6.04, 7.96], [-5.59, 0.0, 7.9], [-0.0, 6.21, 7.95], [-0.01, 1.7, 7.95], [-9.99, 0.0, 9.14], [-6.78, 0.0, 9.14], [-9.58, 3.95, 9.49], [-7.2, 3.95, 9.49], [-5.59, 5.96, 10.74], [-0.0, 1.95, 10.74], [-8.39, 3.95, 10.71], [-8.39, 2.26, 10.7], [-8.39, 5.65, 10.71], [-7.19, 3.95, 11.9], [-9.59, 3.95, 11.9], [-6.79, 0.0, 12.38], [-9.98, 0.0, 12.38], [-8.38, 1.98, 13.58], [-8.38, 5.93, 13.58], [0.0, 0.0, 13.58], [-5.59, 6.21, 13.58], [-5.59, 1.7, 13.58], [-9.98, 0.0, 14.78], [-6.79, 0.0, 14.78], [-9.59, 3.95, 15.17], [-7.18, 3.95, 15.17], [0.0, 5.93, 16.37], [-5.59, 1.98, 16.37], [-8.38, 3.95, 16.37], [-8.38, 2.25, 16.37], [-8.38, 5.65, 16.37], [-7.18, 3.95, 17.58], [-9.59, 3.95, 17.58], [-6.79, 0.0, 17.97], [-9.98, 0.0, 17.97], [-8.38, 1.98, 19.17], [-8.38, 5.93, 19.17], [0.0, 0.0, 19.17], [0.0, 6.21, 19.17], [0.0, 1.7, 19.17], [-9.98, 0.0, 20.37], [-6.79, 0.0, 20.37], [-9.57, 3.9, 20.81], [-7.17, 3.96, 20.81], [0.01, 5.91, 21.97], [0.02, 1.91, 22.03], [-8.38, 3.94, 22.02], [-8.34, 2.24, 22.02], [-8.41, 5.63, 22.0], [-7.18, 3.97, 23.22], [-9.58, 3.9, 23.21], [-6.54, 7.2, 24.07], [-9.98, -0.07, 23.67], [-8.53, 1.98, 24.94], [-8.51, 5.75, 24.98], [-0.07, -0.16, 24.8], [-11.21, 6.07, 24.69], [-0.08, 1.52, 24.87], [-10.08, 7.71, 26.04], [-6.8, 0.38, 26.15], [-0.52, 0.34, 39.27], [-1.88, 7.04, 37.18], [-0.18, 6.58, 36.02], [-0.51, 0.38, 34.83], [-1.86, 7.11, 32.74], [-0.52, 0.35, 30.64], [-0.17, 6.58, 29.44], [-1.84, 7.08, 28.3], [-2.56, 2.49, 39.27], [-3.92, 1.29, 37.18], [-2.21, 0.83, 36.02], [-2.54, 2.53, 34.83], [-3.9, 1.36, 32.74], [-2.57, 2.51, 30.65], [-2.21, 0.85, 29.41], [-3.92, 1.33, 28.32], [-1.54, 5.37, 39.27], [-2.9, 4.17, 37.18], [-1.2, 3.71, 36.02], [-1.52, 5.41, 34.83], [-2.88, 4.24, 32.74], [-1.56, 5.42, 30.65], [-1.2, 3.72, 29.51], [-2.85, 4.17, 28.34], [-5.61, 1.77, 39.27], [-6.96, 0.57, 37.18], [-5.26, 8.02, 36.02], [-5.59, 1.81, 34.83], [-6.94, 0.64, 32.74], [-5.58, 1.79, 30.63], [-5.25, 8.01, 29.43], [-6.96, 0.58, 28.35], [-4.59, 4.65, 39.27], [-5.95, 3.45, 37.18], [-4.25, 2.99, 36.02], [-4.57, 4.69, 34.83], [-5.93, 3.52, 32.74], [-4.56, 4.68, 30.63], [-4.25, 3.01, 29.41], [-6.02, 3.48, 28.37], [-3.57, 7.52, 39.27], [-4.93, 6.32, 37.18], [-3.23, 5.86, 36.02], [-3.56, 7.56, 34.83], [-4.91, 6.39, 32.74], [-3.55, 7.56, 30.62], [-3.21, 5.89, 29.39], [-4.93, 6.33, 28.29], [-8.65, 1.05, 39.27], [-10.01, 7.76, 37.18], [-8.31, 7.3, 36.02], [-8.64, 1.09, 34.83], [-9.99, 7.83, 32.74], [-8.66, 1.05, 30.65], [-8.31, 7.3, 29.44], [-10.01, 7.76, 28.32], [-7.64, 3.93, 39.27], [-9.0, 2.73, 37.18], [-7.29, 2.27, 36.02], [-7.62, 3.97, 34.83], [-8.98, 2.8, 32.74], [-7.62, 3.95, 30.7], [-7.31, 2.25, 29.48], [-9.0, 2.82, 28.4], [-6.62, 6.8, 39.27], [-7.98, 5.61, 37.18], [-6.28, 5.15, 36.02], [-6.61, 6.84, 34.83], [-7.96, 5.67, 32.74], [-6.59, 6.84, 30.65], [-6.22, 5.17, 29.47], [-7.98, 5.53, 28.43], [-10.69, 3.21, 39.27], [-0.87, 2.01, 37.18], [-10.34, 1.55, 36.02], [-10.67, 3.25, 34.83], [-0.85, 2.08, 32.74], [-10.7, 3.22, 30.68], [-10.33, 1.54, 29.44], [-0.84, 2.08, 28.37], [-9.67, 6.08, 39.27], [-11.03, 4.89, 37.18], [-9.33, 4.43, 36.02], [-9.65, 6.12, 34.83], [-11.01, 4.96, 32.74], [-9.68, 6.14, 30.68], [-9.35, 4.44, 29.57], [-11.01, 4.85, 28.37]], "largest_force_eV_per_A": 0.035}, "notes_on_the_results": {"warnings": ["The joined cell has rearranged, moving an atom of F in K₂SiF₆ by 1.3 Å, and another search could end elsewhere."]}, "run_times": ["structure search with the learned potential PET-MAD and D3 (214 atoms): 484 s on 16 vCPUs (Intel Xeon).", "r²SCAN+rVV10 potentials and edges of a bulk crystal in our DFT code (9 atoms): 5 s on 16 vCPUs (AMD EPYC).", "HSE06 band edges of a bulk crystal in our DFT code (9 atoms): 10 s on 16 vCPUs (AMD EPYC).", "r²SCAN+rVV10 relaxation of a slab in our DFT code, 6 runs (88 to 214 atoms): 70 to 1,551 s each on 16 vCPUs (AMD EPYC).", "r²SCAN+rVV10 single point of a slab in our DFT code, 2 runs (214 atoms): 222 to 290 s each on 60 vCPUs (AMD EPYC, Intel Xeon).", "r²SCAN+rVV10 single point of a slab in our DFT code, 3 runs (88 to 126 atoms): 27 to 148 s each on 16 vCPUs (AMD EPYC)."]}